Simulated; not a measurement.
{"series": "Wet etching by HF with acetic acid, with 3 further water molecules: Si(OH)₃ bound to SiH₃ through a bridge", "what_changes": "the bridge", "about": "These values are gathered from the members' own records, and the series may have further members that aren't given here. A pair of members is compared in the methods that have both. The methods disagree on it if two put it in opposite orders, each by more than any stated margin, and it's otherwise too close to tell if one is within that margin. Signs are counted likewise. A percentage is null where the mean size is within the margin. Agreement between methods doesn't show that they're right.", "quantities": [{"quantity": "the free-energy barrier at 25 °C, in kJ/mol, as the largest rise from the separate reactants, their complex or an intermediate", "methods_and_checks": ["Each cluster is a free molecule, whose name gives the bond that breaks after a dash, or as atoms 1 and 2 of its SMILES, and one step's rate isn't a film's etch rate. The functionals' values are def2-TZVPD single points by PySCF 2.15.1, in SMD water unless another continuum is named, on B3LYP-D4's structures, which a learned potential proposed, and with B3LYP-D4's vibrations. Any CCSD(T) is Psi4 1.11's DLPNO, with MP2's correction to the basis limit and ωB97M-V's solvation. The separate reactants are the cluster alone, and the etchant with its waters, each at 1 mol/L but for water, which is pure. Every method's barrier is along the path whose top is the lowest found by ωB97M-V, though it may start from a minimum beside that path, and every method's highest free energy is on that same path, which needn't be the lowest by the other methods. These calculations missed their check against measurements. ωB97M-V's barriers are 13 kJ/mol (17%) off on average for molecules in water, and order 49 of 53 clearly different pairs rightly, but its differences are about as far off as the measured ones are large. Against films' etch rates it's 27 kJ/mol (30%) off for Si, Ge and their compounds, and 44 (54%) too low for metals' oxides. It orders only 24 of 35 clear pairs of films rightly, and wrongly makes nitride faster than silica in dilute HF, and Ge slower than Si in H₂O₂.", "The etchant's parts start together, and the cost of bringing them together from a dilute bath is left out."], "members": [{"member": "Si(OH)₃–OSiH₃", "note": "Associative. Its zero leaves out the coming together of C₂H₄O₂ and HF from a dilute bath, whose free energy is +5 kJ/mol by ωB97M-V at 1 mol/L, from three waters round each. Its record lists a doubt.", "ωB97M-V": 46.2, "PBE0-D3(BJ)": 47.1, "r²SCAN-D4": 39.1, "LC-ωPBE-D3(BJ)": 49.0, "ωB97M-V in C-PCM": 54.7}, {"member": "Si(OH)₃–NHSiH₃", "note": "Associative. Its zero leaves out the coming together of C₂H₄O₂ and HF from a dilute bath, whose free energy is +5 kJ/mol by ωB97M-V at 1 mol/L, from three waters round each.", "ωB97M-V": 36.2, "PBE0-D3(BJ)": 36.8, "r²SCAN-D4": 30.0, "LC-ωPBE-D3(BJ)": 36.3, "ωB97M-V in C-PCM": 37.7}, {"member": "Si(OH)₃–N(SiH₃)₂", "note": "Associative. Its zero leaves out the coming together of C₂H₄O₂ and HF from a dilute bath, whose free energy is +5 kJ/mol by ωB97M-V at 1 mol/L, from three waters round each.", "ωB97M-V": 63.4, "PBE0-D3(BJ)": 64.8, "r²SCAN-D4": 54.1, "LC-ωPBE-D3(BJ)": 65.3, "ωB97M-V in C-PCM": 71.8}], "agreement": {"margin": 4.0, "all methods": {"on_each_member's_sign": {"agree": 3, "disagree": 0}, "on_each_pair's_order": {"agree": 3, "disagree": 0}}, "PBE0-D3(BJ) against ωB97M-V": {"on_each_member's_sign": {"agree": 3, "disagree": 0}, "on_each_pair's_order": {"agree": 3, "disagree": 0}, "mean_difference": 0.967, "mean_absolute_difference_as_percent_of_the_mean_size": 2.0, "mean_absolute_difference_in_changes_between_members_as_percent_of_their_mean_size": 2.9}, "r²SCAN-D4 against ωB97M-V": {"on_each_member's_sign": {"agree": 3, "disagree": 0}, "on_each_pair's_order": {"agree": 3, "disagree": 0}, "mean_difference": -7.53, "mean_absolute_difference_as_percent_of_the_mean_size": 15.5, "mean_absolute_difference_in_changes_between_members_as_percent_of_their_mean_size": 11.4}, "LC-ωPBE-D3(BJ) against ωB97M-V": {"on_each_member's_sign": {"agree": 3, "disagree": 0}, "on_each_pair's_order": {"agree": 3, "disagree": 0}, "mean_difference": 1.6, "mean_absolute_difference_as_percent_of_the_mean_size": 3.3, "mean_absolute_difference_in_changes_between_members_as_percent_of_their_mean_size": 9.9}, "ωB97M-V in C-PCM against ωB97M-V": {"on_each_member's_sign": {"agree": 3, "disagree": 0}, "on_each_pair's_order": {"agree": 3, "disagree": 0}, "mean_difference": 6.13, "mean_absolute_difference_as_percent_of_the_mean_size": 12.6, "mean_absolute_difference_in_changes_between_members_as_percent_of_their_mean_size": 25.7}}}, {"quantity": "the path's highest free energy above the separate reactants at 25 °C, in kJ/mol", "methods_and_checks": ["Each cluster is a free molecule, whose name gives the bond that breaks after a dash, or as atoms 1 and 2 of its SMILES, and one step's rate isn't a film's etch rate. The functionals' values are def2-TZVPD single points by PySCF 2.15.1, in SMD water unless another continuum is named, on B3LYP-D4's structures, which a learned potential proposed, and with B3LYP-D4's vibrations. Any CCSD(T) is Psi4 1.11's DLPNO, with MP2's correction to the basis limit and ωB97M-V's solvation. The separate reactants are the cluster alone, and the etchant with its waters, each at 1 mol/L but for water, which is pure. Every method's barrier is along the path whose top is the lowest found by ωB97M-V, though it may start from a minimum beside that path, and every method's highest free energy is on that same path, which needn't be the lowest by the other methods. These calculations missed their check against measurements. ωB97M-V's barriers are 13 kJ/mol (17%) off on average for molecules in water, and order 49 of 53 clearly different pairs rightly, but its differences are about as far off as the measured ones are large. Against films' etch rates it's 27 kJ/mol (30%) off for Si, Ge and their compounds, and 44 (54%) too low for metals' oxides. It orders only 24 of 35 clear pairs of films rightly, and wrongly makes nitride faster than silica in dilute HF, and Ge slower than Si in H₂O₂.", "The etchant's parts start together, and the cost of bringing them together from a dilute bath is left out."], "members": [{"member": "Si(OH)₃–OSiH₃", "ωB97M-V": 46.2, "PBE0-D3(BJ)": 47.1, "r²SCAN-D4": 39.1, "LC-ωPBE-D3(BJ)": 49.0, "ωB97M-V in C-PCM": 54.7}, {"member": "Si(OH)₃–NHSiH₃", "ωB97M-V": 36.2, "PBE0-D3(BJ)": 36.8, "r²SCAN-D4": 30.0, "LC-ωPBE-D3(BJ)": 36.3, "ωB97M-V in C-PCM": 37.7}, {"member": "Si(OH)₃–N(SiH₃)₂", "ωB97M-V": 63.4, "PBE0-D3(BJ)": 64.8, "r²SCAN-D4": 54.1, "LC-ωPBE-D3(BJ)": 65.3, "ωB97M-V in C-PCM": 71.8}], "agreement": {"margin": 4.0, "all methods": {"on_each_member's_sign": {"agree": 3, "disagree": 0}, "on_each_pair's_order": {"agree": 3, "disagree": 0}}, "PBE0-D3(BJ) against ωB97M-V": {"on_each_member's_sign": {"agree": 3, "disagree": 0}, "on_each_pair's_order": {"agree": 3, "disagree": 0}, "mean_difference": 0.967, "mean_absolute_difference_as_percent_of_the_mean_size": 2.0, "mean_absolute_difference_in_changes_between_members_as_percent_of_their_mean_size": 2.9}, "r²SCAN-D4 against ωB97M-V": {"on_each_member's_sign": {"agree": 3, "disagree": 0}, "on_each_pair's_order": {"agree": 3, "disagree": 0}, "mean_difference": -7.53, "mean_absolute_difference_as_percent_of_the_mean_size": 15.5, "mean_absolute_difference_in_changes_between_members_as_percent_of_their_mean_size": 11.4}, "LC-ωPBE-D3(BJ) against ωB97M-V": {"on_each_member's_sign": {"agree": 3, "disagree": 0}, "on_each_pair's_order": {"agree": 3, "disagree": 0}, "mean_difference": 1.6, "mean_absolute_difference_as_percent_of_the_mean_size": 3.3, "mean_absolute_difference_in_changes_between_members_as_percent_of_their_mean_size": 9.9}, "ωB97M-V in C-PCM against ωB97M-V": {"on_each_member's_sign": {"agree": 3, "disagree": 0}, "on_each_pair's_order": {"agree": 3, "disagree": 0}, "mean_difference": 6.13, "mean_absolute_difference_as_percent_of_the_mean_size": 12.6, "mean_absolute_difference_in_changes_between_members_as_percent_of_their_mean_size": 25.7}}}]}